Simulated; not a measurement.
{"formula": "Ra3AlO5", "space_group": "I4/mcm", "property": "band gap", "method": {"name": "HSE06, without phonons or spin–orbit coupling", "program": "dft", "known_error": "In our tests HSE06 and r²SCAN disagreed on which magnets are half-metals, as on Co₂MnSi and Co₂FeSi, and we have no test of one spin's gap against measurement."}, "notes": ["HSE06 exaggerates a metal's splitting of the spins, and can make a half-metal of one that really has no such gap, or no moments.", "The calculation keeps the crystal's symmetry, so it could miss a gap that needs orbitals or charges to order, or atoms to pair.", "The remaining notes are on the crystal's structure and ground state.", "Nearly all the compounds of Ra from which the hull is built are copies of like elements' compounds, so a missing competing phase is likelier than usual.", "r²SCAN can give a metal moments that are too large, or that the real one lacks, and can choose the wrong order."], "caution": "The crystal's structure or ground state is in some doubt; see the notes after the results.", "values": {"band_gap_eV": 0.0, "gap_of_one_spin_eV": 5.8}, "structure": {"cell": {"a": 7.445, "c": 11.885}, "sites": [["Ra", "4a", 0, 0, 0.25], ["Ra", "8h", 0.1779, 0.6779, 0], ["Al", "4b", 0, 0.5, 0.25], ["O", "4c", 0, 0, 0], ["O", "16l", 0.1314, 0.6314, 0.343]], "relaxed_in": "r²SCAN", "starting_structure": "a guess, made by putting other elements into another crystal's structure, with its cell estimated from like compounds, by learned potentials and a fit to DFT's volumes"}, "ground_state": {"method": "r²SCAN", "program": "dft", "energy_above_hull_meV_per_atom": 48, "band_gap_eV": 0.0, "band_gap_with_spin_orbit_eV": 0.0, "magnetic_order": "ferromagnetic"}, "notes_on_the_results": {"notes": ["It is a half-metal in HSE06: the majority spin has a gap of 5.80 eV, with the Fermi level about 0.7 eV above the gap's lower edge.", "In r²SCAN it is a half-metal too.", "The remaining notes are on the crystal's structure and ground state.", "The crystal's carriers and moments are those of holes in its anions' p bands. A functional without exact exchange spreads such holes too far, and so can a hybrid on the same symmetric structure. A real crystal would probably trap them, on single anions or in bonds between two, and not be a magnetic metal."]}, "run_times": {"this_property": ["HSE06 single point with band energies (18 atoms, 16 k-points, bands at 10 k-points, spin-polarised): 31 s on 32 vCPUs (Intel Xeon)."]}}